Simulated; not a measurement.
{"series": "Competing phases: perovskite ATiO₃ with 1 K for A and 1 Ta for Ti in 8 formula units, with its cations in a quasi-random order, stress-free", "what_changes": "A", "about": "These values are gathered from the members' own records, and the series may have further members that aren't given here. A pair of members is compared in the methods that have both. The methods disagree on it if two put it in opposite orders, each by more than any stated margin, and it's otherwise too close to tell if one is within that margin. Signs are counted likewise. A percentage is null where the mean size is within the margin. Agreement between methods doesn't show that they're right.", "quantities": [{"quantity": "its energy over the compounds into which it could split, in meV per formula unit", "methods_and_checks": ["DFT in VASP at 0 K, in small ordered cells, from structures that the learned potential PET-MAD proposed. Each functional has its own relaxations, but for HSE06, which is on the r²SCAN+rVV10 structures. For such cells it has no check against measurements. A doped cell is one arrangement in one shape of cell, either of which can decide the sign of a change."], "members": [{"member": "Ba", "r²SCAN+rVV10": 27.7, "PBEsol": 23.5, "LDA": 29.0, "HSE06": 23.2}, {"member": "Ca", "r²SCAN+rVV10": 84.7, "PBEsol": 82.5, "LDA": 88.4, "HSE06": 79.5}], "agreement": {"margin": 1.5, "all methods": {"on_each_member's_sign": {"agree": 2, "disagree": 0}, "on_each_pair's_order": {"agree": 1, "disagree": 0}}, "PBEsol against r²SCAN+rVV10": {"on_each_member's_sign": {"agree": 2, "disagree": 0}, "on_each_pair's_order": {"agree": 1, "disagree": 0}, "mean_difference": -3.2, "mean_absolute_difference_as_percent_of_the_mean_size": 5.7, "mean_absolute_difference_in_changes_between_members_as_percent_of_their_mean_size": 3.5}, "LDA against r²SCAN+rVV10": {"on_each_member's_sign": {"agree": 2, "disagree": 0}, "on_each_pair's_order": {"agree": 1, "disagree": 0}, "mean_difference": 2.5, "mean_absolute_difference_as_percent_of_the_mean_size": 4.4, "mean_absolute_difference_in_changes_between_members_as_percent_of_their_mean_size": 4.2}, "HSE06 against r²SCAN+rVV10": {"on_each_member's_sign": {"agree": 2, "disagree": 0}, "on_each_pair's_order": {"agree": 1, "disagree": 0}, "mean_difference": -4.85, "mean_absolute_difference_as_percent_of_the_mean_size": 8.6, "mean_absolute_difference_in_changes_between_members_as_percent_of_their_mean_size": 1.2}}}]}